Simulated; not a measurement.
{"series": "Selective deposition: each precursor on a layer of SiMe₂(nBu)(NMe₂) [butyl(dimethylamino)dimethylsilane] on bare Cu(111)", "what_changes": "the precursor", "about": "These values are gathered from the members' own records, and the series may have further members that aren't given here. A pair of members is compared in the methods that have both. The methods disagree on it if two put it in opposite orders, each by more than any stated margin, and it's otherwise too close to tell if one is within that margin. Signs are counted likewise. A percentage is null where the mean size is within the margin. Agreement between methods doesn't show that they're right.", "quantities": [{"quantity": "the whole precursor's adsorption energy on the full layer, in eV", "methods_and_checks": ["Plane-wave PAW DFT on slabs in the DFT code. Learned potentials proposed the structures, r²SCAN+rVV10 converged them, and any other method is a single point on those. Energies have no zero-point terms. Each member has the fastest of its searched reactions, by transition-state theory at 250 °C and 10 Pa, so the sort can change along the series. A product can fall back until its by-product leaves, or until a further step uses it up, which is assumed to take a second. An H atom that splits off an arriving molecule on a metal is assumed not to return. The layer is one packing in a small periodic cell, on an ideal slab, and a missing molecule repeats in every cell. A real layer has a range of gaps, and boundaries and dirt, and can spread aside to make room. A co-reactant can also change it, as by hydrolysing a silane's remaining ligands. So these numbers don't say whether a real film grows. No barrier in a layer has been checked against a measurement. Forty cases on layers were searched again, from another seed and with twice the effort. In r²SCAN+rVV10, 76 bound states moved by 0.06 eV on average (5% of the binding), and three were lower by 0.2 to 0.9 eV. 126 reactions' tops moved by 0.15 eV (13% of their mean distance from the gas's level): 12 were lower by 0.2 to 1.3 eV, and 14 higher by 0.2 to 1.0. So the fastest rate at 250 °C moved over a hundredfold on 17 of 75 faces. Both searches share their potentials and their rules for sites, and can miss the same path. These are calculated steps on ideal slabs, and no forecast of whether or where a film grows, even where the methods agree. A rule that we built on such steps called 22 of 50 published cases of selective deposition rightly (44%), where always saying “no selectivity” gets 25."], "members": [{"member": "Hf(NMe₂)₄ [tetrakis(dimethylamido)hafnium]", "r²SCAN+rVV10": -0.89, "rev-vdW-DF2": -0.74, "optB88-vdW": -1.09}, {"member": "HfCl₄ [hafnium tetrachloride]", "note": "It binds more strongly beyond a barrier to its entry.", "r²SCAN+rVV10": -0.56, "rev-vdW-DF2": -0.5, "optB88-vdW": -0.71}, {"member": "HfCp(NMe₂)₃ [(cyclopentadienyl)tris(dimethylamido)hafnium]", "r²SCAN+rVV10": -0.94, "rev-vdW-DF2": -0.79, "optB88-vdW": -1.15}, {"member": "RuO₄ [ruthenium tetroxide]", "r²SCAN+rVV10": -4.08, "rev-vdW-DF2": -3.01, "optB88-vdW": -3.2}]}, {"quantity": "the energy of the fastest reaction's top on the full layer, from the reactants, in eV", "methods_and_checks": ["Plane-wave PAW DFT on slabs in the DFT code. Learned potentials proposed the structures, r²SCAN+rVV10 converged them, and any other method is a single point on those. Energies have no zero-point terms. Each member has the fastest of its searched reactions, by transition-state theory at 250 °C and 10 Pa, so the sort can change along the series. A product can fall back until its by-product leaves, or until a further step uses it up, which is assumed to take a second. An H atom that splits off an arriving molecule on a metal is assumed not to return. The layer is one packing in a small periodic cell, on an ideal slab, and a missing molecule repeats in every cell. A real layer has a range of gaps, and boundaries and dirt, and can spread aside to make room. A co-reactant can also change it, as by hydrolysing a silane's remaining ligands. So these numbers don't say whether a real film grows. No barrier in a layer has been checked against a measurement. Forty cases on layers were searched again, from another seed and with twice the effort. In r²SCAN+rVV10, 76 bound states moved by 0.06 eV on average (5% of the binding), and three were lower by 0.2 to 0.9 eV. 126 reactions' tops moved by 0.15 eV (13% of their mean distance from the gas's level): 12 were lower by 0.2 to 1.3 eV, and 14 higher by 0.2 to 1.0. So the fastest rate at 250 °C moved over a hundredfold on 17 of 75 faces. Both searches share their potentials and their rules for sites, and can miss the same path. These are calculated steps on ideal slabs, and no forecast of whether or where a film grows, even where the methods agree. A rule that we built on such steps called 22 of 50 published cases of selective deposition rightly (44%), where always saying “no selectivity” gets 25."], "members": [{"member": "Hf(NMe₂)₄ [tetrakis(dimethylamido)hafnium]", "note": "Hf(NMe₂)₄ → C₈H₂₃HfN₄* + H*, by C–H scission.", "r²SCAN+rVV10": 0.46, "rev-vdW-DF2": 0.63, "optB88-vdW": 0.31}, {"member": "HfCl₄ [hafnium tetrachloride]", "note": "HfCl₄ → HfCl₃* + Cl*. Its top is a constrained structure, and no saddle.", "r²SCAN+rVV10": -0.58, "rev-vdW-DF2": -0.42, "optB88-vdW": -0.69}, {"member": "HfCp(NMe₂)₃ [(cyclopentadienyl)tris(dimethylamido)hafnium]", "note": "HfCp(NMe₂)₃ → C₁₁H₂₂HfN₃* + H*, by C–H scission. Its product has a HfC₁₁H₂₂N₃ with no bond to the face or the layer. Whether that would stay wasn't calculated.", "r²SCAN+rVV10": 0.32, "rev-vdW-DF2": 0.52, "optB88-vdW": 0.2}, {"member": "RuO₄ [ruthenium tetroxide]", "note": "RuO₄ → RuO₃* + O*.", "r²SCAN+rVV10": -3.01, "rev-vdW-DF2": -1.88, "optB88-vdW": -2.07}]}, {"quantity": "the whole precursor's adsorption energy on the layer with one molecule missing, in eV", "methods_and_checks": ["Plane-wave PAW DFT on slabs in the DFT code. Learned potentials proposed the structures, r²SCAN+rVV10 converged them, and any other method is a single point on those. Energies have no zero-point terms. Each member has the fastest of its searched reactions, by transition-state theory at 250 °C and 10 Pa, so the sort can change along the series. A product can fall back until its by-product leaves, or until a further step uses it up, which is assumed to take a second. An H atom that splits off an arriving molecule on a metal is assumed not to return. The layer is one packing in a small periodic cell, on an ideal slab, and a missing molecule repeats in every cell. A real layer has a range of gaps, and boundaries and dirt, and can spread aside to make room. A co-reactant can also change it, as by hydrolysing a silane's remaining ligands. So these numbers don't say whether a real film grows. No barrier in a layer has been checked against a measurement. Forty cases on layers were searched again, from another seed and with twice the effort. In r²SCAN+rVV10, 76 bound states moved by 0.06 eV on average (5% of the binding), and three were lower by 0.2 to 0.9 eV. 126 reactions' tops moved by 0.15 eV (13% of their mean distance from the gas's level): 12 were lower by 0.2 to 1.3 eV, and 14 higher by 0.2 to 1.0. So the fastest rate at 250 °C moved over a hundredfold on 17 of 75 faces. Both searches share their potentials and their rules for sites, and can miss the same path. These are calculated steps on ideal slabs, and no forecast of whether or where a film grows, even where the methods agree. A rule that we built on such steps called 22 of 50 published cases of selective deposition rightly (44%), where always saying “no selectivity” gets 25."], "members": [{"member": "Hf(NMe₂)₄ [tetrakis(dimethylamido)hafnium]", "r²SCAN+rVV10": -1.49, "rev-vdW-DF2": -1.07, "optB88-vdW": -1.39}, {"member": "HfCl₄ [hafnium tetrachloride]", "r²SCAN+rVV10": -1.54, "rev-vdW-DF2": -1.05, "optB88-vdW": -1.18}, {"member": "HfCp(NMe₂)₃ [(cyclopentadienyl)tris(dimethylamido)hafnium]", "r²SCAN+rVV10": -1.28, "rev-vdW-DF2": -1.07, "optB88-vdW": -1.41}, {"member": "RuO₄ [ruthenium tetroxide]", "note": "The full layer's own pose binds less well without the missing molecule.", "r²SCAN+rVV10": -3.87, "rev-vdW-DF2": -2.8, "optB88-vdW": -2.95}]}, {"quantity": "the energy of the fastest reaction's top on the layer with one molecule missing, from the reactants, in eV", "methods_and_checks": ["Plane-wave PAW DFT on slabs in the DFT code. Learned potentials proposed the structures, r²SCAN+rVV10 converged them, and any other method is a single point on those. Energies have no zero-point terms. Each member has the fastest of its searched reactions, by transition-state theory at 250 °C and 10 Pa, so the sort can change along the series. A product can fall back until its by-product leaves, or until a further step uses it up, which is assumed to take a second. An H atom that splits off an arriving molecule on a metal is assumed not to return. The layer is one packing in a small periodic cell, on an ideal slab, and a missing molecule repeats in every cell. A real layer has a range of gaps, and boundaries and dirt, and can spread aside to make room. A co-reactant can also change it, as by hydrolysing a silane's remaining ligands. So these numbers don't say whether a real film grows. No barrier in a layer has been checked against a measurement. Forty cases on layers were searched again, from another seed and with twice the effort. In r²SCAN+rVV10, 76 bound states moved by 0.06 eV on average (5% of the binding), and three were lower by 0.2 to 0.9 eV. 126 reactions' tops moved by 0.15 eV (13% of their mean distance from the gas's level): 12 were lower by 0.2 to 1.3 eV, and 14 higher by 0.2 to 1.0. So the fastest rate at 250 °C moved over a hundredfold on 17 of 75 faces. Both searches share their potentials and their rules for sites, and can miss the same path. These are calculated steps on ideal slabs, and no forecast of whether or where a film grows, even where the methods agree. A rule that we built on such steps called 22 of 50 published cases of selective deposition rightly (44%), where always saying “no selectivity” gets 25."], "members": [{"member": "Hf(NMe₂)₄ [tetrakis(dimethylamido)hafnium]", "note": "Hf(NMe₂)₄ → C₈H₂₃HfN₄* + H*, by C–H scission.", "r²SCAN+rVV10": -0.5, "rev-vdW-DF2": -0.23, "optB88-vdW": -0.53}, {"member": "HfCl₄ [hafnium tetrachloride]", "note": "HfCl₄ → HfCl₃* + Cl*.", "r²SCAN+rVV10": -1.43, "rev-vdW-DF2": -0.94, "optB88-vdW": -1.06}, {"member": "HfCp(NMe₂)₃ [(cyclopentadienyl)tris(dimethylamido)hafnium]", "note": "HfCp(NMe₂)₃ → C₁₁H₂₂HfN₃* + H*, by C–H scission.", "r²SCAN+rVV10": -0.63, "rev-vdW-DF2": -0.34, "optB88-vdW": -0.64}, {"member": "RuO₄ [ruthenium tetroxide]", "note": "RuO₄ → RuO₃* + O*.", "r²SCAN+rVV10": -3.11, "rev-vdW-DF2": -2.05, "optB88-vdW": -2.18}]}]}